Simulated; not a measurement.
{"formula": "MnPtGe", "space_group": "Pnma", "property": "Bader charges", "method": {"name": "r²SCAN, with Bader's analysis of the density", "program": "our DFT code", "known_error": "In our tests on over 100 crystals, our DFT code's and VASP's mean charges of an element differed by 0.01 e in the median, and by about 0.3 e at most, in perchlorates, where our DFT code's match a calculation with all the electrons."}, "notes": ["A Bader charge is not an oxidation state: in a salt it's usually smaller, and in an alloy it also counts how the atoms share the space.", "Our own script averages the atoms' charges, and gives any maximum of the density on a bond between two like atoms of a non-metal or metalloid to those atoms.", "Electrons between the atoms, as in an electride, count as an atom's unless the density has a maximum there.", "The values leave out spin–orbit coupling.", "The remaining notes are on the crystal's structure and ground state.", "r²SCAN can give a metal moments that are too large, or that the real one lacks, and can choose the wrong order.", "r²SCAN's large moments on Mn made several metals' volumes over 5% too large in our tests."], "caution": "The crystal's structure or ground state is in some doubt; see the notes after the results.", "values": {"mean_charges_e": {"Mn": 0.98, "Pt": -1.33, "Ge": 0.34}, "mean_basin_volumes_Å3": {"Mn": 11.9, "Pt": 21.9, "Ge": 14.7}}, "structure": {"cell": {"a": 6.355, "b": 3.871, "c": 7.89}, "sites": [["Mn", "4c", 0.0314, 0.25, 0.1655], ["Pt", "4c", 0.276, 0.25, 0.863], ["Ge", "4c", 0.1693, 0.25, 0.5615]], "relaxed_in": "r²SCAN", "starting_structure": "a guess, made by putting other elements into another crystal's structure, and relaxing or resizing it with learned potentials"}, "ground_state": {"method": "r²SCAN", "program": "our DFT code", "energy_above_hull_meV_per_atom": 21, "magnetic_order": "antiferromagnetic"}, "notes_on_the_results": {"notes": ["The remaining notes are on the crystal's structure and ground state.", "In its magnetic order, a distortion shifts atoms by up to 0.02 Å, which is averaged out in the structure that is given."]}, "run_times": {"this_property": ["Our DFT code, r²SCAN single point with Bader charges (24 atoms, 240 k-points, spin-polarised): 62 s on 16 vCPUs (AMD EPYC)."]}}